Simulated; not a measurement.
{"formula": "Sc4Rh7Sb6", "space_group": "Im-3m", "property": "orbital make-up of the electronic states", "method": {"name": "r²SCAN, with Löwdin's projections of the states", "program": "our DFT code", "known_error": "In our tests on 61 crystals, our DFT code and VASP agreed within 0.05 eV on a centre and 1 point on a share nine times in ten, but another choice of orbitals often changes a share by 10 to 60% of itself, and typically moves a centre by 0.1 eV, or by 0.3 for an early metal's d and 0.7 for a metal's p."}, "notes": ["Our DFT code projects the states on free atoms' orbitals, made orthogonal by Löwdin's method, and our own script averages over energy, so counts and shares are approximate.", "A shell's centre is the mean energy of the middle 80% of its filled states, over all its element's atoms, and its marks are the means around their 10% and 90% points. Its count includes its share of the bonds, so a formally empty shell has one too.", "Energies are from the Fermi level, and states are counted down to −12 eV, or −17 for Sc 3d, Sb 5s and Sb 5p. A shell may have gaps between its marks, so its centre is a mean and needn't be a level. Weight in a distant band can pull a mark far out, and the centre too.", "Densities of states are of both spins, and are converged to about 5%, except beside narrow peaks and in dips. Those at the Fermi level are averaged over about 0.1 eV, so beside a steep edge they take in its tail.", "The rest of the states lies in shells that aren't named, such as most elements' outer s, or in no orbital, as between the atoms. Most metals' empty p shells aren't projected on, so their neighbours' counts and shares take in part of that weight.", "The d shell of Sc is wide enough to take in part of the neighbours' states, so its weight in the filled states and at the Fermi level can be too high.", "These states are calculated without spin–orbit coupling, which would split Sb 5p."], "values": {"filled_shells": {"Sc 3d": {"electrons_per_atom": 1.8, "centre_eV": -2.7, "lower_mark_eV": -6.6, "upper_mark_eV": -0.4}, "Rh 4d": {"electrons_per_atom": 8.5, "centre_eV": -3.02, "lower_mark_eV": -5.2, "upper_mark_eV": -1.4}, "Sb 5s": {"electrons_per_atom": 1.5, "centre_eV": -10.71, "lower_mark_eV": -12.0, "upper_mark_eV": -5.9}, "Sb 5p": {"electrons_per_atom": 3.5, "centre_eV": -4.44, "lower_mark_eV": -6.4, "upper_mark_eV": -1.6}}, "states_at_the_fermi_level_per_eV_per_atom": 0.51, "mean_states_per_eV_per_atom_in_ranges_from_the_fermi_level": {"−1.5 to 0 eV": 0.42, "−0.3 to 0 eV": 0.42, "0 to 0.3 eV": 0.69, "0 to 1.5 eV": 0.73}, "shares_at_the_fermi_level_percent": {"Rh 4d": 50, "Sc 3d": 28, "Sb 5p": 16, "Sb 5s": 4, "the rest": 3}, "states_at_the_fermi_level_per_eV_per_atom_of_its_element": {"Sc 3d": 0.59, "Rh 4d": 0.61, "Sb 5s": 0.052, "Sb 5p": 0.23}}, "structure": {"cell": {"a": 8.544}, "sites": [["Sc", "8c", 0.25, 0.25, 0.25], ["Rh", "2a", 0, 0, 0], ["Rh", "12d", 0.25, 0, 0.5], ["Sb", "12e", 0.314, 0, 0]], "relaxed_in": "r²SCAN", "starting_structure": "a guess, made by putting other elements into a known structure and scaling its cell"}, "ground_state": {"method": "r²SCAN", "program": "our DFT code", "energy_above_hull_meV_per_atom": 26, "magnetic_order": "none"}, "notes_on_the_results": {"notes": ["Within 1.5 eV of the Fermi level the density of states, per eV and atom and averaged over about 0.1 eV, is highest (1.28) at the upper end of that range. Within 1.5 eV of the Fermi level it is lowest (0.29) at −0.40 eV."]}, "run_times": {"this_property": ["Our DFT code, r²SCAN single point with density of states (17 atoms, 6×6×6 k-mesh, 11×11×11 k-mesh for the density of states): 39 s on 16 vCPUs (Intel Xeon)."]}}